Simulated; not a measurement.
{"formula": "Ga2AsS4", "space_group": "P4/nnc", "property": "band gap", "method": {"name": "HSE06, without phonons or spin–orbit coupling, but for the values that name the coupling", "program": "dft", "known_error": "In our tests on 150 semiconductors to which it gave 1 to 4 eV, HSE06 missed the measured gap by 0.3 eV on average, and was up to about 1 eV too narrow in ionic ones."}, "structure": {"origin_choice": 2, "cell": {"a": 7.228, "c": 12.093}, "sites": [["Ga", "4c", 0.25, 0.75, 0.75], ["Ga", "4d", 0.25, 0.75, 0], ["As", "4e", 0.25, 0.25, 0.138], ["S", "16k", 0.0745, 0.5886, 0.6264]], "relaxed_in": "r²SCAN", "starting_structure": "a guess, made by putting other elements into another crystal's structure, and relaxing or resizing it with learned potentials"}, "values": {"band_gap_eV": 2.84, "gap_type": "indirect", "valence_top_at": "A", "conduction_bottom_at": "X", "least_direct_gap_eV": 2.96, "least_direct_gap_at": "A", "band_gap_with_spin_orbit_eV": 2.8}, "ground_state": {"method": "r²SCAN", "program": "dft", "energy_above_hull_meV_per_atom": 64, "band_gap_eV": 2.33, "magnetic_order": "none"}, "notes_on_the_results": {"notes": ["The gap with spin–orbit coupling is HSE06's, less the 0.04 eV that the coupling takes from the gap in r²SCAN on this structure."]}, "run_times": {"this_property": ["HSE06 single point with band energies (28 atoms, 18 k-points, bands at 6 k-points): 55 s on 16 vCPUs (AMD EPYC).", "r²SCAN+SOC single point with band energies (28 atoms, 16 k-points, with a search for the band edges over many further k-points): 25 s on 16 vCPUs (AMD EPYC).", "Together these used 21 vCPU-minutes.", "Of these, the runs added for a study of the band edges with spin–orbit coupling (methods run: r²SCAN+SOC) used 6.7 vCPU-minutes.", "A calculation may also rest on runs that weren't added for it."]}}